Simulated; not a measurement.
{"formula": "Al2Se3", "space_group": "Pnma", "property": "band gap", "method": {"name": "HSE06, without phonons or spin–orbit coupling, but for the values that name the coupling", "program": "dft", "known_error": "In our tests on 150 semiconductors to which it gave 1 to 4 eV, HSE06 missed the measured gap by 0.3 eV on average, and was up to about 1 eV too narrow in ionic ones."}, "notes": ["In our tests on 16 gaps under 4 eV, HSE06 with the coupling was 0.2 eV narrower than measured on average, and it can be 1 eV narrower in an ionic crystal.", "Coordinates of k are in the reciprocal axes of the conventional cell."], "values": {"band_gap_eV": 3.16, "gap_type": "indirect", "valence_top_at": "Γ", "conduction_bottom_at": "zone-boundary point k = (0, 0.5, 0.5)", "least_direct_gap_eV": 3.2, "least_direct_gap_at": "Γ", "band_gap_with_spin_orbit_eV": 3.1}, "measured": ["Measured on Al2Se3 (wurtzite, P63mc): band gap 3.1 eV (298 K).", "Measured on Al2Se3 (defect wurtzite, P63mc): band gap 3.1 eV (300 K)."], "structure": {"cell": {"a": 10.328, "b": 3.742, "c": 12.543}, "sites": [["Al", "4c", 0.1016, 0.25, 0.1128], ["Al", "4c", 0.2658, 0.25, 0.794], ["Se", "4c", 0.0748, 0.25, 0.9032], ["Se", "4c", 0.0935, 0.25, 0.3204], ["Se", "4c", 0.2336, 0.25, 0.6064]], "relaxed_in": "r²SCAN", "starting_structure": "a guess, made by putting other elements into another crystal's structure, and relaxing or resizing it with learned potentials"}, "ground_state": {"method": "r²SCAN", "program": "dft", "energy_above_hull_meV_per_atom": 0, "band_gap_eV": 2.77, "magnetic_order": "none"}, "notes_on_the_results": {"notes": ["The gap with spin–orbit coupling is HSE06's, less the 0.06 eV that the coupling takes from the gap in r²SCAN on this structure."]}, "run_times": {"this_property": ["HSE06 single point with band energies (20 atoms, 24 k-points, bands at 6 k-points): 27 s on 32 vCPUs (Intel Xeon).", "r²SCAN+SOC single point with band energies (20 atoms, 20 k-points, with a search for the band edges over many further k-points): 22 s on 16 vCPUs (Intel Xeon).", "Together these used 20 vCPU-minutes.", "Of these, the runs added for a study of the band edges with spin–orbit coupling (methods run: r²SCAN+SOC) used 5.9 vCPU-minutes.", "A calculation may also rest on runs that weren't added for it."]}}